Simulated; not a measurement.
{"subject": "Diffusion of the O interstitial, at charge -2, along the (001) twin boundary of HfO2 (monoclinic)", "series": ["Interstitials diffusing along the (001) twin boundary of HfO2 (monoclinic), in which the moving element or its charge changes", "Diffusion of the O interstitial, at charge -2, along grain boundaries of HfO2 (monoclinic), in which the boundary changes"], "method": "Plane-wave PAW r²SCAN, at a cutoff of 540 eV, with no spin–orbit coupling, zero-point energy, tunnelling or entropy. The periodic cell has 336 sites and one defect, 10.4 Å from its images. Its size is fixed, as are the atoms at its second boundary, 18.4 Å away. The perfect crystal's cell has 240 sites, and meshes that are about as dense. A learned potential proposed the defect's forms and the hops between them, some of several atoms at once, within about 4.5 Å of the boundary. An optimiser of ours then relaxed on r²SCAN's forces the forms that might be lowest, and the forms and saddles of the lowest routes, aiming at 0.03 eV/Å, on 2 k-points and with a Gaussian smearing of 0.01 eV. Those runs had no spin. Hops in which atoms pass from site to site in a ring round the cell were left out. Each relaxed hop was traced from end to end, in steps that move no atom by more than about 0.7 Å, so a short one may have no points but its ends and its top. No frequencies were calculated. Each energy is a single point on 2 k-points, with a search for lower electronic states, extrapolated from a smearing of 0.01 eV. In the hybrids that search is the program's lighter one. The other methods are such single points on r²SCAN's deciding structures, on 2 k-points, scaled to their own volume of HfO2: HSE06 (510 eV, lengths × 1), DD-PBE0 (510 eV, lengths × 1.001) and PBEsol (510 eV, lengths × 0.9974). Lengths, charges and moments are r²SCAN's. DD-PBE0 is a dielectric-dependent hybrid, whose share of exact exchange, 0.22, is one over r²SCAN's electronic permittivity of the host. The cell's charge is fixed, on a uniform background, with no correction for its images. Levels are means over the k-points, counted from the perfect crystal's valence edge. One with little share near the defect is the host's. The cell's charge bends the bands, and so shifts them by tenths of an eV or more. A route is a chain of hops that carries the defect on without end, at least partly along the named direction, and its migration barrier is its highest point over that defect's lowest form. Of the host's atoms only O was sent from site to site, so forms and routes with antisites weren't sought, though any that turned up count. They could raise or lower the barrier. The clean boundary has the crystal's composition, and a strongly bound defect may mean that a real one doesn't. Each migration barrier counts from the lowest state in its own cell, so where the boundary binds the mover it can have a higher one than the crystal and still carry more.", "known_errors": "In random cases with a gap, a second search, twice as hard and on another potential, changed the easiest direction's value by 0.14 eV on average (10% of the mean value), and by over 0.1 eV in 2 of 12, and the other direction's by 0.05 eV on average (3% of the mean value), and by over 0.1 eV in 1 of 10. In tests, mostly of metals' grain boundaries, a new search in a cell of about twice the area changed the easiest direction's value by 0.15 eV on average (8% of the mean value), and by over 0.1 eV in 7 of 12, and the other direction's by 0.13 eV on average (6% of the mean value), and by over 0.1 eV in 3 of 11. One ordered boundary or interface at 0 K isn't a real one, which is more disordered and has many routes.", "lab_check": "This sort missed its lab check, of migration barriers in oxides. The mean error of r²SCAN was 2.69 eV for 6 measured activation energies, none in HfO₂ (75% of their size, with all of ours too low). Differences between movers in one oxide were off by 2.33 eV, or 166% of their measured size. A measured one can include the cost of forming the defect, which a migration barrier doesn't.", "clean_boundary": {"method": "r²SCAN", "crystal": "monoclinic", "disorientation_deg": 180.0, "energy_J_m2": 0.522, "excess_volume_A": 0.12, "work_of_separation_J_m2": 2.94, "roomiest_hole_radius_A": 2.12, "roomiest_hole_radius_in_the_bulk_A": 2.03, "repeat_in_coincidence_cells": 1, "found_by": "A search of 1,530 trials on interatomic potentials, ranked by the learned PET-MAD, varied the grains' slide, the boundary's number of atoms and its repeat, at the crystal's composition. r²SCAN relaxed the lowest candidates, and this is the lowest of those that ended soundly, or the simplest that ties with it."}, "gap_of_the_perfect_crystal_eV": {"r²SCAN": 4.59, "HSE06": 5.68, "DD-PBE0": 6.15, "PBEsol": 4.0}, "in_the_perfect_crystal": [{"defect": "the O interstitial", "searched": {"PET-MAD": {"starts": 114, "forms": 6, "paths": 131}, "r²SCAN": {"forms": 1, "paths": 1, "further_tops_looked_at": 2}}, "forms": [{"form": "A", "O_atom_farthest_off_a_site": {"neighbours_A": {"Hf": [2.06, 2.11, 2.18], "O": [2.35, 2.4, 2.53, 2.58, 2.6]}, "next_atom_beyond_those_A": 2.7, "Voronoi_volume_A3": 11.4, "from_the_nearest_O_site_A": 1.44, "Bader_charge_e": -1.31}, "host_atoms_well_off_their_sites": 2, "levels": {"r²SCAN": {"highest_filled": {"eV": 0.46, "share_near_the_defect": 0.81}, "lowest_empty": {"eV": 4.62, "share_near_the_defect": 0.01}}, "HSE06": {"highest_filled": {"eV": 0.46, "share_near_the_defect": 0.82}, "lowest_empty": {"eV": 5.72, "share_near_the_defect": 0.01}}}, "over_the_lowest_form_eV": {"r²SCAN": 0.0}}], "main_hops": [{"hop": 1, "between_forms": ["A", "A"], "atoms_that_move_A": [["O", 1.08], ["O", 1.01]], "O_at_the_top": {"neighbours_A": {"Hf": [2.1, 2.13, 2.15], "O": [2.34, 2.42, 2.61]}, "next_atom_beyond_those_A": 2.65, "Voronoi_volume_A3": 11.8, "Bader_charge_e": -1.33}, "levels": {"r²SCAN": {"highest_filled": {"eV": 0.52, "share_near_the_defect": 0.86}, "lowest_empty": {"eV": 4.62, "share_near_the_defect": 0.03}}, "HSE06": {"highest_filled": {"eV": 0.53, "share_near_the_defect": 0.87}, "lowest_empty": {"eV": 5.72, "share_near_the_defect": 0.03}}}, "top_over_its_two_ends_eV": {"r²SCAN": [0.23, 0.23]}, "top_over_the_lowest_form_eV": {"r²SCAN": 0.23}}], "lowest_route_in_any_direction": {"hops_in_a_repeat": 2, "repeat_A": 5.29, "highest_hop": 1, "migration_barrier_eV": {"r²SCAN": 0.23, "HSE06": 0.24, "DD-PBE0": 0.24, "PBEsol": 0.22}}}], "at_the_boundary": [{"defect": "the O interstitial", "searched": {"PET-MAD": {"starts": 172, "forms": 30, "paths": 158}, "r²SCAN": {"forms": 7, "paths": 5, "further_tops_looked_at": 7}}, "forms": [{"form": "A", "O_atom_farthest_off_a_site": {"height_A": 3.38, "neighbours_A": {"Hf": [2.03, 2.08, 2.22], "O": [2.39, 2.42, 2.51]}, "next_atom_beyond_those_A": 2.61, "Voronoi_volume_A3": 11.6, "from_the_nearest_O_site_A": 1.69, "Bader_charge_e": -1.31}, "host_atoms_well_off_their_sites": 1, "levels": {"r²SCAN": {"highest_filled": {"eV": 0.85, "share_near_the_defect": 0.84}, "lowest_empty": {"eV": 4.55, "share_near_the_defect": 0.0}}, "HSE06": {"highest_filled": {"eV": 0.88, "share_near_the_defect": 0.84}, "lowest_empty": {"eV": 5.65, "share_near_the_defect": 0.0}}}, "over_the_lowest_form_eV": {"r²SCAN": 0.0}}, {"form": "B", "O_atom_farthest_off_a_site": {"height_A": 0.76, "neighbours_A": {"Hf": [2.09, 2.15, 2.15], "O": [2.29, 2.39, 2.41, 2.49, 2.51]}, "next_atom_beyond_those_A": 2.81, "Voronoi_volume_A3": 11.4, "from_the_nearest_O_site_A": 1.82, "Bader_charge_e": -1.3}, "host_atoms_well_off_their_sites": 1, "levels": {"r²SCAN": {"highest_filled": {"eV": 0.99, "share_near_the_defect": 0.85}, "lowest_empty": {"eV": 4.59, "share_near_the_defect": 0.0}}}, "over_the_lowest_form_eV": {"r²SCAN": 0.77}}, {"form": "C", "O_atom_farthest_off_a_site": {"height_A": 2.05, "neighbours_A": {"Hf": [1.99, 2.0, 2.03]}, "next_atom_beyond_those_A": 2.33, "Voronoi_volume_A3": 10.3, "from_the_nearest_O_site_A": 1.32, "Bader_charge_e": -1.28}, "host_atoms_well_off_their_sites": 2, "levels": {"r²SCAN": {"highest_filled": {"eV": 1.15, "share_near_the_defect": 0.78}, "lowest_empty": {"eV": 4.57, "share_near_the_defect": 0.0}}}, "over_the_lowest_form_eV": {"r²SCAN": 0.91}}, {"form": "D", "O_atom_farthest_off_a_site": {"height_A": 2.21, "neighbours_A": {"Hf": [2.1, 2.13, 2.23], "O": [2.35, 2.35, 2.44, 2.58, 2.61]}, "next_atom_beyond_those_A": 2.67, "Voronoi_volume_A3": 11.0, "from_the_nearest_O_site_A": 1.43, "Bader_charge_e": -1.32}, "host_atoms_well_off_their_sites": 2, "levels": {"r²SCAN": {"highest_filled": {"eV": 0.86, "share_near_the_defect": 0.79}, "lowest_empty": {"eV": 4.55, "share_near_the_defect": 0.0}}}, "over_the_lowest_form_eV": {"r²SCAN": 0.91}}, {"form": "E", "O_atom_farthest_off_a_site": {"height_A": 4.44, "neighbours_A": {"Hf": [2.07, 2.13, 2.14]}, "next_atom_beyond_those_A": 2.36, "Voronoi_volume_A3": 11.7, "from_the_nearest_O_site_A": 1.6, "Bader_charge_e": -1.32}, "host_atoms_well_off_their_sites": 2, "levels": {"r²SCAN": {"highest_filled": {"eV": 1.03, "share_near_the_defect": 0.83}, "lowest_empty": {"eV": 4.54, "share_near_the_defect": 0.0}}}, "over_the_lowest_form_eV": {"r²SCAN": 0.94}}, {"form": "F", "O_atom_farthest_off_a_site": {"height_A": 0.53, "neighbours_A": {"Hf": [2.22, 2.24, 2.28, 2.71, 2.75], "O": [2.31, 2.33, 2.43, 2.58, 2.67]}, "next_atom_beyond_those_A": 2.8, "Voronoi_volume_A3": 11.3, "from_the_nearest_O_site_A": 1.59, "Bader_charge_e": -1.33}, "host_atoms_well_off_their_sites": 1, "levels": {"r²SCAN": {"highest_filled": {"eV": 1.0, "share_near_the_defect": 0.82}, "lowest_empty": {"eV": 4.6, "share_near_the_defect": 0.0}}}, "over_the_lowest_form_eV": {"r²SCAN": 0.97}}, {"form": "G", "O_atom_farthest_off_a_site": {"height_A": 2.19, "neighbours_A": {"Hf": [2.06, 2.08, 2.17], "O": [2.29, 2.35, 2.4, 2.41, 2.44, 2.47, 2.61]}, "next_atom_beyond_those_A": 2.88, "Voronoi_volume_A3": 10.0, "from_the_nearest_O_site_A": 1.88, "Bader_charge_e": -1.29}, "host_atoms_well_off_their_sites": 1, "levels": {"r²SCAN": {"highest_filled": {"eV": 1.22, "share_near_the_defect": 0.86}, "lowest_empty": {"eV": 4.56, "share_near_the_defect": 0.0}}}, "over_the_lowest_form_eV": {"r²SCAN": 1.04}}], "main_hops": [{"hop": 1, "between_forms": ["A", "B"], "atoms_that_move_A": [["O", 1.22], ["O", 1.06]], "O_at_the_top": {"height_A": 0.94, "neighbours_A": {"Hf": [2.08, 2.1, 2.13], "O": [2.26, 2.42, 2.45, 2.51]}, "next_atom_beyond_those_A": 2.61, "Voronoi_volume_A3": 11.6, "Bader_charge_e": -1.3}, "levels": {"r²SCAN": {"highest_filled": {"eV": 1.09, "share_near_the_defect": 0.93}, "lowest_empty": {"eV": 4.58, "share_near_the_defect": 0.0}}}, "top_over_its_two_ends_eV": {"r²SCAN": [0.86, 0.09]}, "top_over_the_lowest_form_eV": {"r²SCAN": 0.86}}, {"hop": 2, "between_forms": ["A", "D"], "atoms_that_move_A": [["O", 1.4], ["O", 1.1]], "O_at_the_top": {"height_A": 3.6, "neighbours_A": {"Hf": [2.06, 2.21, 2.21], "O": [2.32, 2.4, 2.45, 2.66, 2.66]}, "next_atom_beyond_those_A": 2.77, "Voronoi_volume_A3": 11.8, "Bader_charge_e": -1.32}, "levels": {"r²SCAN": {"highest_filled": {"eV": 0.99, "share_near_the_defect": 0.93}, "lowest_empty": {"eV": 4.55, "share_near_the_defect": 0.0}}}, "top_over_its_two_ends_eV": {"r²SCAN": [1.02, 0.11]}, "top_over_the_lowest_form_eV": {"r²SCAN": 1.02}}, {"hop": 3, "between_forms": ["C", "D"], "atoms_that_move_A": [["O", 1.18], ["O", 1.16]], "O_at_the_top": {"height_A": 1.33, "neighbours_A": {"Hf": [2.14, 2.14, 2.17, 2.36], "O": [2.39, 2.58, 2.58, 2.63]}, "next_atom_beyond_those_A": 2.85, "Voronoi_volume_A3": 12.1, "Bader_charge_e": -1.37}, "levels": {"r²SCAN": {"highest_filled": {"eV": 0.94, "share_near_the_defect": 0.86}, "lowest_empty": {"eV": 4.55, "share_near_the_defect": 0.0}}, "HSE06": {"highest_filled": {"eV": 0.99, "share_near_the_defect": 0.87}, "lowest_empty": {"eV": 5.65, "share_near_the_defect": 0.0}}}, "top_over_its_two_ends_eV": {"r²SCAN": [0.16, 0.16]}, "top_over_the_lowest_form_eV": {"r²SCAN": 1.07}}, {"hop": 4, "between_forms": ["C", "B"], "atoms_that_move_A": [["O", 1.31], ["O", 1.23]], "O_at_the_top": {"height_A": 1.81, "neighbours_A": {"Hf": [1.95, 2.02, 2.04]}, "next_atom_beyond_those_A": 2.3, "Voronoi_volume_A3": 11.2, "Bader_charge_e": -1.31}, "levels": {"r²SCAN": {"highest_filled": {"eV": 1.08, "share_near_the_defect": 0.93}, "lowest_empty": {"eV": 4.58, "share_near_the_defect": 0.0}}, "HSE06": {"highest_filled": {"eV": 1.13, "share_near_the_defect": 0.93}, "lowest_empty": {"eV": 5.69, "share_near_the_defect": 0.0}}}, "top_over_its_two_ends_eV": {"r²SCAN": [0.22, 0.36]}, "top_over_the_lowest_form_eV": {"r²SCAN": 1.12}}], "lowest_route_along_[100]": {"hops_in_a_repeat": 4, "repeat_A": {"[100]": 5.11, "[010]": 5.18}, "highest_hop": 4, "migration_barrier_eV": {"r²SCAN": 1.12, "HSE06": 1.09, "DD-PBE0": 1.09, "PBEsol": 1.09}}, "lowest_route_along_[010]": {"hops_in_a_repeat": 4, "repeat_A": {"[100]": 5.11, "[010]": 5.18}, "highest_hop": 4, "migration_barrier_eV": {"r²SCAN": 1.12, "HSE06": 1.09, "DD-PBE0": 1.09, "PBEsol": 1.09}}}], "result": {"in the perfect crystal": {"migration_barrier_eV": {"r²SCAN": 0.23, "HSE06": 0.24, "DD-PBE0": 0.24, "PBEsol": 0.22}}, "along [100]": {"migration_barrier_eV": {"r²SCAN": 1.12, "HSE06": 1.09, "DD-PBE0": 1.09, "PBEsol": 1.09}}, "along [010]": {"migration_barrier_eV": {"r²SCAN": 1.12, "HSE06": 1.09, "DD-PBE0": 1.09, "PBEsol": 1.09}}, "easiest_direction_less_the_perfect_crystal_eV": {"r²SCAN": 0.9, "HSE06": 0.85, "DD-PBE0": 0.85, "PBEsol": 0.87}, "agreement": "The methods agree on the sign. In r²SCAN, HSE06, DD-PBE0 and PBEsol the migration barrier is higher along the boundary. They span 0.05 eV, or 6% of the largest. A charged cell gives no segregation energy, so this doesn't say whether the boundary carries more or less than the crystal. A barrier can be higher only because the defect is bound.", "log10_rates": {"about": "The common logarithm of (kT/h) exp(−E/kT), per second, with that migration barrier as E. The prefactor is assumed, and entropies and correlation are left out, so it may be off by a few powers of ten. It's for a defect that is already there.", "at_400_C": {"easiest direction": {"r²SCAN": 4.8, "HSE06": 5.0, "DD-PBE0": 5.0, "PBEsol": 5.0, "spread": 0.2}, "perfect crystal": {"r²SCAN": 11.4, "HSE06": 11.4, "DD-PBE0": 11.4, "PBEsol": 11.5, "spread": 0.1}}, "at_1000_C": {"easiest direction": {"r²SCAN": 9.0, "HSE06": 9.1, "DD-PBE0": 9.1, "PBEsol": 9.1, "spread": 0.1}, "perfect crystal": {"r²SCAN": 12.5, "HSE06": 12.5, "DD-PBE0": 12.5, "PBEsol": 12.6, "spread": 0.1}}}}, "structures": {"of": "the O interstitial, at the boundary, relaxed in r²SCAN", "cell_A": [[10.2269, 5.1817, 0.0], [0.0, 10.3634, 0.0], [0.0, -0.7839, 36.7928]], "boundary_at_z_A": 18.4, "symbols": "Hf Hf Hf Hf Hf Hf Hf Hf O O O O O O O O O O O O O O O O O O O O O O O O O O O O O O O O Hf Hf Hf Hf Hf Hf Hf Hf Hf Hf Hf Hf Hf Hf Hf Hf Hf Hf Hf Hf Hf Hf Hf Hf Hf Hf Hf Hf Hf Hf Hf Hf Hf Hf Hf Hf Hf Hf Hf Hf Hf Hf Hf Hf Hf Hf Hf Hf Hf Hf Hf Hf Hf Hf Hf Hf Hf Hf Hf Hf Hf Hf Hf Hf Hf Hf Hf Hf Hf Hf Hf Hf Hf Hf Hf Hf Hf Hf Hf Hf Hf Hf Hf Hf Hf Hf Hf Hf Hf Hf Hf Hf Hf Hf Hf Hf Hf Hf Hf Hf Hf Hf Hf Hf O O O O O O O O O O O O O O O O O O O O O O O O O O O O O O O O O O O O O O O O O O O O O O O O O O O O O O O O O O O O O O O O O O O O O O O O O O O O O O O O O O O O O O O O O O O O O O O O O O O O O O O O O O O O O O O O O O O O O O O O O O O O O O O O O O O O O O O O O O O O O O O O O O O O O O O O O O O O O O O O O O O O O O O O O O O O O O O O O O O O O O O O O O O O O O O O O", "lowest_form_A": [[2.67, 0.2, 0.0], [0.33, 2.79, 0.0], [2.67, 5.38, 0.0], [0.33, 7.97, 0.0], [7.79, 5.38, 0.0], [5.44, 7.97, 0.0], [7.79, 10.56, 0.0], [5.44, 13.15, 0.0], [4.08, 4.1, 0.68], [1.13, 1.26, 1.16], [1.46, 3.83, 1.49], [3.5, 1.05, 1.92], [3.5, 3.74, 34.87], [1.46, 0.96, 35.31], [1.13, 3.53, 35.64], [4.08, 0.69, 36.11], [4.08, 9.28, 0.68], [1.13, 6.44, 1.16], [1.46, 9.01, 1.49], [3.5, 6.23, 1.92], [3.5, 8.92, 34.87], [1.46, 6.14, 35.31], [1.13, 8.71, 35.64], [4.08, 5.88, 36.11], [9.2, 9.28, 0.68], [6.24, 6.44, 1.16], [6.58, 9.01, 1.49], [8.61, 6.23, 1.92], [8.61, 8.92, 34.87], [6.58, 6.14, 35.31], [6.24, 8.71, 35.64], [9.2, 5.88, 36.11], [9.2, 14.46, 0.68], [6.24, 11.62, 1.16], [6.58, 14.19, 1.49], [8.61, 11.42, 1.92], [8.61, 14.1, 34.87], [6.58, 11.32, 35.31], [6.24, 13.89, 35.64], [9.2, 11.06, 36.11], [5.05, 4.98, 2.44], [2.23, 2.35, 2.84], [4.65, 2.82, 5.07], [1.76, 0.21, 5.48], [4.2, 4.94, 7.7], [1.31, 2.36, 8.11], [3.77, 2.79, 10.32], [0.86, 0.22, 10.73], [3.2, -0.26, 13.07], [0.41, 2.38, 13.37], [2.88, 2.81, 15.56], [0.37, 0.03, 15.92], [2.46, -0.32, 18.52], [4.82, 2.4, 18.38], [0.09, 4.62, 20.75], [2.91, 1.99, 21.2], [0.48, 2.45, 23.42], [3.37, -0.16, 23.84], [0.92, 4.58, 26.05], [3.81, 1.99, 26.48], [1.35, 2.43, 28.68], [4.24, -0.16, 29.11], [1.79, -0.6, 31.32], [4.67, 1.97, 31.74], [2.24, 2.43, 33.97], [5.06, -0.2, 34.37], [5.05, 10.16, 2.44], [2.23, 7.54, 2.84], [4.65, 8.0, 5.07], [1.76, 5.39, 5.49], [4.19, 10.12, 7.7], [1.31, 7.55, 8.13], [3.73, 8.02, 10.37], [0.87, 5.36, 10.72], [3.33, 4.96, 12.94], [0.44, 7.49, 13.28], [2.78, 8.07, 15.51], [0.05, 5.37, 15.95], [2.48, 5.0, 18.34], [4.81, 7.6, 18.35], [0.06, 9.77, 20.87], [2.9, 7.16, 21.21], [0.49, 7.62, 23.45], [3.38, 5.01, 23.84], [0.92, 9.76, 26.07], [3.81, 7.17, 26.48], [1.35, 7.61, 28.69], [4.24, 5.02, 29.11], [1.79, 4.58, 31.32], [4.67, 7.16, 31.74], [2.24, 7.61, 33.97], [5.06, 4.99, 34.37], [10.17, 10.16, 2.44], [7.34, 7.53, 2.84], [9.76, 8.0, 5.06], [6.87, 5.39, 5.48], [9.3, 10.13, 7.68], [6.4, 7.54, 8.12], [8.86, 7.98, 10.31], [5.97, 5.39, 10.75], [8.45, 4.97, 12.93], [5.52, 7.55, 13.36], [8.02, 7.94, 15.57], [5.14, 5.39, 15.96], [7.6, 5.02, 18.32], [9.96, 7.52, 18.34], [5.23, 9.8, 20.79], [8.04, 7.17, 21.18], [5.6, 7.62, 23.42], [8.48, 5.03, 23.85], [6.04, 9.76, 26.05], [8.92, 7.17, 26.48], [6.47, 7.61, 28.68], [9.35, 5.02, 29.11], [6.9, 4.58, 31.32], [9.79, 7.16, 31.74], [7.36, 7.61, 33.97], [10.17, 4.99, 34.37], [10.17, 15.34, 2.44], [7.34, 12.72, 2.84], [9.76, 13.18, 5.06], [6.87, 10.57, 5.48], [9.31, 15.31, 7.68], [6.42, 12.72, 8.12], [8.86, 13.16, 10.3], [5.94, 10.56, 10.76], [8.42, 10.13, 12.93], [5.55, 12.72, 13.35], [8.0, 13.19, 15.55], [5.16, 10.55, 15.96], [7.62, 10.19, 18.34], [10.05, 12.87, 18.28], [5.23, 14.98, 20.78], [8.06, 12.34, 21.15], [5.61, 12.8, 23.41], [8.48, 10.2, 23.82], [6.03, 14.94, 26.06], [8.92, 12.35, 26.48], [6.46, 12.79, 28.68], [9.35, 10.2, 29.11], [6.9, 9.76, 31.32], [9.79, 12.34, 31.74], [7.36, 12.8, 33.97], [10.17, 10.17, 34.37], [3.83, 3.58, 3.24], [0.64, 1.28, 3.78], [1.08, 3.92, 4.09], [2.99, 1.62, 4.66], [3.42, 4.24, 5.82], [0.18, 1.32, 6.42], [0.65, 3.85, 6.7], [2.51, 0.9, 7.34], [3.0, 3.48, 8.41], [4.84, 1.24, 9.07], [0.2, 3.9, 9.31], [2.04, 1.71, 9.98], [2.59, 4.28, 11.0], [4.4, 1.34, 11.71], [4.9, 3.86, 11.95], [1.57, 0.88, 12.62], [2.16, 3.45, 13.65], [4.06, 1.26, 14.31], [4.47, 3.89, 14.6], [1.08, 1.88, 15.29], [1.71, 4.23, 16.41], [3.72, 1.43, 16.89], [4.02, 3.96, 17.25], [1.11, 0.95, 17.73], [1.1, 3.67, 19.04], [4.01, 0.88, 19.56], [3.71, 3.44, 19.89], [1.65, 0.66, 20.38], [1.31, 3.22, 21.64], [4.5, 0.91, 22.18], [4.07, 3.56, 22.49], [2.14, 1.25, 23.07], [1.72, 3.85, 24.24], [4.93, 0.94, 24.82], [4.47, 3.47, 25.11], [2.6, 0.55, 25.73], [2.13, 3.14, 26.85], [0.26, 0.89, 27.47], [4.9, 3.54, 27.73], [3.03, 1.28, 28.36], [2.56, 3.87, 29.47], [0.68, 0.94, 30.09], [0.22, 3.47, 30.36], [3.44, 0.56, 30.96], [3.02, 3.18, 32.14], [1.1, 0.86, 32.7], [0.65, 3.51, 33.01], [3.84, 1.2, 33.54], [3.83, 8.77, 3.25], [0.64, 6.46, 3.78], [1.08, 9.11, 4.09], [2.99, 6.8, 4.66], [3.41, 9.41, 5.83], [0.18, 6.5, 6.42], [0.65, 9.02, 6.7], [2.51, 6.08, 7.35], [2.99, 8.67, 8.44], [4.84, 6.43, 9.07], [0.2, 9.09, 9.31], [2.03, 6.89, 10.02], [2.58, 9.53, 11.02], [4.4, 6.51, 11.7], [4.88, 9.05, 11.97], [1.55, 5.9, 12.61], [2.32, 8.29, 13.34], [4.01, 6.39, 14.33], [4.54, 9.03, 14.62], [1.22, 6.81, 15.13], [1.38, 8.78, 16.97], [3.65, 6.59, 16.91], [3.96, 9.18, 17.25], [1.0, 6.18, 17.73], [1.1, 8.81, 19.36], [4.03, 6.08, 19.55], [3.69, 8.63, 19.89], [1.67, 5.84, 20.33], [1.34, 8.42, 21.76], [4.49, 6.1, 22.18], [4.07, 8.74, 22.49], [2.13, 6.41, 23.07], [1.73, 9.02, 24.28], [4.93, 6.12, 24.83], [4.48, 8.65, 25.11], [2.59, 5.74, 25.73], [2.13, 8.32, 26.86], [0.26, 6.07, 27.46], [4.9, 8.72, 27.73], [3.03, 6.46, 28.36], [2.56, 9.05, 29.48], [0.68, 6.12, 30.09], [0.22, 8.65, 30.37], [3.44, 5.74, 30.96], [3.02, 8.36, 32.14], [1.1, 6.04, 32.7], [0.65, 8.69, 33.01], [3.84, 6.39, 33.54], [8.94, 8.76, 3.24], [5.74, 6.46, 3.79], [6.19, 9.1, 4.09], [8.11, 6.8, 4.66], [8.53, 9.41, 5.82], [5.29, 6.5, 6.43], [5.76, 9.03, 6.7], [7.63, 6.1, 7.32], [8.09, 8.68, 8.42], [9.96, 6.43, 9.05], [5.31, 9.08, 9.33], [7.18, 6.84, 9.94], [7.64, 9.43, 11.05], [9.51, 6.5, 11.66], [9.98, 9.02, 11.93], [6.76, 6.11, 12.55], [7.22, 8.71, 13.71], [9.11, 6.41, 14.27], [9.56, 9.09, 14.57], [6.39, 6.77, 15.14], [6.77, 9.31, 16.47], [8.78, 6.53, 16.93], [9.16, 9.09, 17.22], [6.15, 6.29, 17.7], [6.17, 8.92, 19.06], [9.17, 6.06, 19.57], [8.82, 8.61, 19.83], [6.78, 5.88, 20.3], [6.44, 8.4, 21.64], [9.6, 6.11, 22.22], [9.16, 8.75, 22.47], [7.24, 6.41, 23.04], [6.83, 9.04, 24.23], [10.05, 6.12, 24.84], [9.58, 8.65, 25.1], [7.7, 5.74, 25.72], [7.25, 8.32, 26.84], [5.37, 6.07, 27.46], [10.01, 8.72, 27.73], [8.14, 6.46, 28.35], [7.68, 9.04, 29.47], [5.8, 6.12, 30.09], [5.34, 8.65, 30.36], [8.56, 5.75, 30.96], [8.13, 8.36, 32.14], [6.21, 6.05, 32.7], [5.77, 8.69, 33.01], [8.96, 6.39, 33.54], [8.94, 13.95, 3.24], [5.75, 11.64, 3.79], [6.19, 14.29, 4.09], [8.11, 11.98, 4.66], [8.53, 14.6, 5.82], [5.29, 11.68, 6.43], [5.76, 14.21, 6.7], [7.63, 11.28, 7.32], [8.1, 13.86, 8.42], [9.96, 11.61, 9.05], [5.33, 14.26, 9.32], [7.17, 12.02, 9.95], [7.66, 14.61, 11.04], [9.53, 11.68, 11.66], [10.0, 14.21, 11.93], [6.78, 11.3, 12.55], [7.22, 13.93, 13.72], [9.1, 11.59, 14.28], [9.64, 14.21, 14.56], [6.41, 11.96, 15.14], [6.73, 14.51, 16.45], [8.78, 11.73, 16.9], [9.08, 14.32, 17.2], [6.18, 11.45, 17.71], [6.18, 14.1, 19.06], [9.17, 11.27, 19.52], [8.81, 13.82, 19.85], [6.79, 11.04, 20.31], [6.44, 13.58, 21.63], [9.63, 11.28, 22.17], [9.16, 13.92, 22.5], [7.26, 11.6, 23.03], [6.83, 14.22, 24.24], [10.04, 11.29, 24.84], [9.59, 13.83, 25.11], [7.7, 10.93, 25.71], [7.24, 13.5, 26.85], [5.37, 11.25, 27.46], [10.01, 13.9, 27.74], [8.14, 11.64, 28.35], [7.68, 14.23, 29.47], [5.8, 11.3, 30.08], [5.34, 13.83, 30.36], [8.56, 10.93, 30.96], [8.13, 13.54, 32.14], [6.21, 11.23, 32.7], [5.77, 13.87, 33.01], [8.96, 11.57, 33.54], [2.14, -0.38, 15.02]], "top_of_the_easiest_route_A": [[2.67, 0.2, 0.0], [0.33, 2.79, 0.0], [2.67, 5.38, 0.0], [0.33, 7.97, 0.0], [7.79, 5.38, 0.0], [5.44, 7.97, 0.0], [7.79, 10.56, 0.0], [5.44, 13.15, 0.0], [4.08, 4.1, 0.68], [1.13, 1.26, 1.16], [1.46, 3.83, 1.49], [3.5, 1.05, 1.92], [3.5, 3.74, 34.87], [1.46, 0.96, 35.31], [1.13, 3.53, 35.64], [4.08, 0.69, 36.11], [4.08, 9.28, 0.68], [1.13, 6.44, 1.16], [1.46, 9.01, 1.49], [3.5, 6.23, 1.92], [3.5, 8.92, 34.87], [1.46, 6.14, 35.31], [1.13, 8.71, 35.64], [4.08, 5.88, 36.11], [9.2, 9.28, 0.68], [6.24, 6.44, 1.16], [6.58, 9.01, 1.49], [8.61, 6.23, 1.92], [8.61, 8.92, 34.87], [6.58, 6.14, 35.31], [6.24, 8.71, 35.64], [9.2, 5.88, 36.11], [9.2, 14.46, 0.68], [6.24, 11.62, 1.16], [6.58, 14.19, 1.49], [8.61, 11.42, 1.92], [8.61, 14.1, 34.87], [6.58, 11.32, 35.31], [6.24, 13.89, 35.64], [9.2, 11.06, 36.11], [5.06, 4.98, 2.43], [2.24, 2.35, 2.83], [4.66, 2.81, 5.05], [1.77, 0.2, 5.47], [4.21, 4.94, 7.68], [1.32, 2.35, 8.11], [3.77, 2.79, 10.3], [0.88, 0.2, 10.74], [3.34, -0.24, 12.91], [0.45, 2.35, 13.39], [2.81, 2.78, 15.74], [-0.05, 0.13, 15.96], [2.37, 0.0, 18.36], [4.68, 2.38, 18.35], [0.03, 4.64, 20.84], [2.88, 2.01, 21.2], [0.44, 2.45, 23.42], [3.34, -0.14, 23.86], [0.89, 4.59, 26.06], [3.78, 2.0, 26.49], [1.33, 2.44, 28.69], [4.22, -0.15, 29.11], [1.77, -0.6, 31.32], [4.66, 1.98, 31.74], [2.24, 2.44, 33.97], [5.06, -0.19, 34.37], [5.06, 10.16, 2.43], [2.24, 7.54, 2.83], [4.66, 7.99, 5.06], [1.77, 5.39, 5.48], [4.21, 10.12, 7.68], [1.33, 7.53, 8.11], [3.78, 7.97, 10.31], [0.89, 5.37, 10.74], [3.33, 4.9, 12.98], [0.45, 7.52, 13.35], [2.86, 8.04, 15.58], [0.05, 5.38, 15.98], [2.44, 4.96, 18.41], [4.75, 7.64, 18.39], [0.05, 9.81, 20.79], [2.86, 7.19, 21.21], [0.44, 7.65, 23.44], [3.33, 5.04, 23.85], [0.89, 9.77, 26.06], [3.78, 7.18, 26.48], [1.33, 7.62, 28.69], [4.22, 5.03, 29.11], [1.77, 4.58, 31.32], [4.66, 7.16, 31.74], [2.24, 7.62, 33.97], [5.06, 4.99, 34.37], [10.17, 10.16, 2.43], [7.35, 7.54, 2.83], [9.77, 7.99, 5.06], [6.88, 5.39, 5.47], [9.33, 10.12, 7.69], [6.44, 7.54, 8.11], [8.89, 7.97, 10.32], [5.99, 5.38, 10.74], [8.43, 4.93, 12.94], [5.56, 7.51, 13.37], [8.01, 7.96, 15.6], [5.13, 5.36, 15.98], [7.52, 5.02, 18.38], [10.05, 7.56, 18.4], [5.17, 9.8, 20.83], [7.99, 7.17, 21.19], [5.56, 7.63, 23.43], [8.45, 5.04, 23.85], [6.0, 9.77, 26.07], [8.89, 7.18, 26.48], [6.44, 7.62, 28.69], [9.33, 5.03, 29.11], [6.88, 4.58, 31.32], [9.78, 7.16, 31.74], [7.35, 7.62, 33.97], [10.17, 4.99, 34.37], [10.17, 15.34, 2.43], [7.35, 12.72, 2.83], [9.78, 13.18, 5.06], [6.88, 10.57, 5.47], [9.33, 15.3, 7.68], [6.44, 12.72, 8.1], [8.89, 13.15, 10.31], [6.01, 10.56, 10.72], [8.44, 10.13, 12.95], [5.54, 12.7, 13.35], [7.96, 13.15, 15.59], [5.31, 10.46, 15.92], [7.59, 10.15, 18.44], [9.92, 12.78, 18.41], [5.16, 14.98, 20.79], [7.98, 12.37, 21.22], [5.55, 12.82, 23.44], [8.44, 10.22, 23.86], [6.0, 14.96, 26.06], [8.89, 12.36, 26.49], [6.44, 12.8, 28.69], [9.33, 10.21, 29.11], [6.88, 9.77, 31.32], [9.78, 12.34, 31.74], [7.35, 12.8, 33.97], [10.17, 10.17, 34.37], [3.83, 3.58, 3.24], [0.64, 1.28, 3.78], [1.09, 3.92, 4.09], [3.01, 1.61, 4.65], [3.42, 4.22, 5.83], [0.2, 1.31, 6.42], [0.66, 3.84, 6.7], [2.54, 0.92, 7.32], [2.99, 3.51, 8.43], [4.88, 1.24, 9.03], [0.22, 3.89, 9.33], [2.09, 1.65, 9.94], [2.55, 4.2, 11.08], [4.44, 1.31, 11.62], [4.89, 3.84, 11.96], [1.66, 0.92, 12.57], [2.08, 3.53, 13.79], [4.04, 1.19, 14.18], [4.45, 3.85, 14.62], [1.2, 1.61, 15.26], [1.65, 4.25, 16.48], [4.16, 1.52, 16.58], [4.02, 4.07, 17.27], [0.54, 0.62, 17.8], [0.92, 3.88, 19.14], [4.03, 0.87, 19.63], [3.62, 3.5, 19.92], [1.56, 0.75, 20.3], [1.27, 3.22, 21.66], [4.46, 0.93, 22.22], [4.0, 3.57, 22.51], [2.09, 1.24, 23.06], [1.67, 3.87, 24.25], [4.9, 0.95, 24.86], [4.43, 3.48, 25.12], [2.56, 0.57, 25.74], [2.1, 3.15, 26.86], [0.23, 0.9, 27.48], [4.87, 3.55, 27.74], [3.0, 1.29, 28.37], [2.54, 3.87, 29.48], [0.67, 0.95, 30.1], [0.2, 3.48, 30.37], [3.43, 0.57, 30.97], [3.01, 3.18, 32.14], [1.09, 0.87, 32.71], [0.64, 3.51, 33.01], [3.84, 1.21, 33.55], [3.83, 8.76, 3.24], [0.64, 6.46, 3.78], [1.09, 9.1, 4.09], [3.01, 6.79, 4.65], [3.43, 9.4, 5.82], [0.2, 6.5, 6.42], [0.66, 9.02, 6.7], [2.54, 6.1, 7.32], [3.0, 8.67, 8.42], [4.87, 6.42, 9.05], [0.22, 9.08, 9.32], [2.1, 6.82, 9.95], [2.56, 9.42, 11.03], [4.43, 6.49, 11.68], [4.9, 9.02, 11.94], [1.67, 6.08, 12.57], [2.1, 8.72, 13.69], [4.01, 6.39, 14.28], [4.47, 9.02, 14.59], [1.26, 6.8, 15.14], [1.63, 9.36, 16.4], [3.66, 6.64, 16.88], [3.97, 9.22, 17.25], [1.05, 6.31, 17.73], [1.05, 8.88, 19.13], [3.95, 6.09, 19.55], [3.67, 8.63, 19.92], [1.59, 5.9, 20.39], [1.28, 8.45, 21.69], [4.45, 6.1, 22.2], [4.02, 8.76, 22.52], [2.09, 6.45, 23.09], [1.68, 9.05, 24.26], [4.9, 6.13, 24.84], [4.43, 8.66, 25.13], [2.56, 5.74, 25.74], [2.1, 8.33, 26.86], [0.23, 6.08, 27.48], [4.87, 8.73, 27.74], [3.0, 6.47, 28.37], [2.54, 9.06, 29.48], [0.67, 6.13, 30.1], [0.2, 8.66, 30.37], [3.43, 5.75, 30.97], [3.01, 8.36, 32.14], [1.09, 6.05, 32.71], [0.64, 8.7, 33.01], [3.84, 6.39, 33.55], [8.95, 8.77, 3.24], [5.76, 6.46, 3.78], [6.2, 9.1, 4.08], [8.12, 6.79, 4.65], [8.54, 9.4, 5.83], [5.31, 6.49, 6.42], [5.78, 9.02, 6.69], [7.66, 6.1, 7.31], [8.11, 8.69, 8.44], [9.98, 6.42, 9.06], [5.34, 9.07, 9.31], [7.21, 6.82, 9.94], [7.67, 9.39, 11.07], [9.54, 6.49, 11.68], [10.01, 9.02, 11.97], [6.8, 6.12, 12.54], [7.17, 8.78, 13.77], [9.11, 6.4, 14.29], [9.57, 9.06, 14.6], [6.38, 6.77, 15.13], [6.79, 9.23, 16.58], [8.65, 6.52, 16.92], [9.18, 9.05, 17.23], [6.09, 6.27, 17.72], [6.14, 8.89, 19.12], [9.05, 6.11, 19.6], [8.76, 8.63, 19.88], [6.71, 5.86, 20.31], [6.38, 8.38, 21.67], [9.57, 6.11, 22.21], [9.12, 8.76, 22.5], [7.2, 6.42, 23.06], [6.79, 9.05, 24.25], [10.01, 6.13, 24.85], [9.55, 8.66, 25.12], [7.67, 5.75, 25.74], [7.21, 8.33, 26.86], [5.34, 6.08, 27.48], [9.98, 8.73, 27.74], [8.12, 6.47, 28.36], [7.66, 9.06, 29.48], [5.78, 6.13, 30.1], [5.32, 8.66, 30.37], [8.54, 5.75, 30.97], [8.12, 8.36, 32.14], [6.2, 6.05, 32.71], [5.76, 8.69, 33.01], [8.95, 6.39, 33.55], [8.95, 13.95, 3.24], [5.76, 11.64, 3.78], [6.2, 14.28, 4.08], [8.12, 11.97, 4.65], [8.54, 14.58, 5.83], [5.32, 11.68, 6.42], [5.78, 14.21, 6.7], [7.66, 11.28, 7.31], [8.11, 13.87, 8.43], [9.99, 11.6, 9.05], [5.34, 14.26, 9.32], [7.22, 12.0, 9.91], [7.66, 14.57, 11.06], [9.55, 11.67, 11.67], [10.01, 14.2, 11.94], [6.8, 11.31, 12.5], [7.18, 13.92, 13.74], [9.15, 11.58, 14.28], [9.54, 14.2, 14.58], [6.49, 11.85, 15.06], [6.71, 14.49, 16.45], [8.78, 11.68, 16.91], [9.04, 14.21, 17.21], [6.22, 11.44, 17.8], [6.09, 14.08, 19.07], [9.1, 11.28, 19.58], [8.75, 13.84, 19.89], [6.78, 10.98, 20.4], [6.37, 13.58, 21.66], [9.56, 11.31, 22.23], [9.12, 13.94, 22.5], [7.21, 11.63, 23.1], [6.79, 14.24, 24.25], [10.01, 11.31, 24.86], [9.55, 13.84, 25.12], [7.67, 10.92, 25.75], [7.21, 13.51, 26.85], [5.34, 11.26, 27.48], [9.99, 13.91, 27.74], [8.12, 11.65, 28.37], [7.66, 14.24, 29.48], [5.78, 11.31, 30.1], [5.32, 13.84, 30.37], [8.54, 10.93, 30.97], [8.12, 13.54, 32.14], [6.2, 11.23, 32.71], [5.76, 13.88, 33.01], [8.95, 11.57, 33.55], [2.39, 2.09, 17.93]]}, "run_times": ["search for forms and paths on the learned potential PET-MAD (337 atoms): 9,778 s on 16 vCPUs (Intel Xeon).", "r²SCAN relaxations of forms, paths and saddles in the DFT code, 52 runs (337 atoms): 33 to 591 s each on one H100.", "search for forms and paths on the learned potential PET-MAD, 9 runs (241 to 337 atoms): 3 to 6,383 s each on 8 vCPUs (AMD EPYC, Intel Xeon).", "r²SCAN single point, with a search for lower electronic states, in the DFT code, 14 runs (240 to 337 atoms): 27 to 60 s each on one H100.", "HSE06 stresses of the perfect crystal, for its lattice, in the DFT code (12 atoms): 42 s on 16 vCPUs (AMD EPYC).", "HSE06 single point, with a search for lower electronic states, in the DFT code, 6 runs (241 to 337 atoms): 82 to 170 s each on one H100.", "r²SCAN electronic permittivity of the perfect crystal (12 atoms): 29 s on 16 vCPUs (AMD EPYC).", "DD-PBE0 stresses of the perfect crystal, for its lattice, in the DFT code (12 atoms): 34 s on 16 vCPUs (AMD EPYC).", "DD-PBE0 single point, with a search for lower electronic states, in the DFT code, 6 runs (241 to 337 atoms): 95 to 220 s each on one H100.", "PBEsol stresses of the perfect crystal, for its lattice, in the DFT code (12 atoms): 10 s on 16 vCPUs (AMD EPYC).", "PBEsol single point, with a search for lower electronic states, in the DFT code, 5 runs (241 to 337 atoms): 19 to 31 s each on one H100.", "r²SCAN single point, with a search for lower electronic states, in the DFT code (336 atoms): 50 s on one H200.", "PBEsol single point, with a search for lower electronic states, in the DFT code, 2 runs (240 to 336 atoms): 21 to 29 s each on one H200.", "r²SCAN band edges of the perfect crystal (12 atoms): 5 s on 16 vCPUs (AMD EPYC).", "HSE06 band edges of the perfect crystal (12 atoms): 14 s on 16 vCPUs (AMD EPYC).", "DD-PBE0 band edges of the perfect crystal (12 atoms): 16 s on 16 vCPUs (AMD EPYC).", "PBEsol band edges of the perfect crystal (12 atoms): 4 s on 16 vCPUs (AMD EPYC).", "r²SCAN relaxations of forms, paths and saddles in the DFT code, 34 runs (241 atoms): 100 to 4,130 s each on 16 vCPUs (AMD EPYC, Intel Xeon).", "HSE06 single point, with a search for lower electronic states, in the DFT code (240 atoms): 86 s on one H200.", "DD-PBE0 single point, with a search for lower electronic states, in the DFT code (240 atoms): 99 s on one H200."]}